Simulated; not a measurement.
{"series": "Diffusion of the Ru interstitial along interfaces of RuAl (CsCl type)", "what_changes": "the liner or cap", "about": "These values are gathered from the members' own records, and the series may have further members that aren't given here. A pair of members is compared in the methods that have both. The methods disagree on it if two put it in opposite orders, each by more than any stated margin, and it's otherwise too close to tell if one is within that margin. Signs are counted likewise. A percentage is null where the mean size is within the margin. Agreement between methods doesn't show that they're right.", "quantities": [{"quantity": "migration barrier in the easiest direction, in eV", "methods_and_checks": [{"for": ["coincidence interface of RuAl(110) with N-terminated TiN(111)", "coincidence interface of RuAl(110) with O-terminated α-quartz SiO2(0001)", "coincidence interface of RuAl(110) with Si-terminated 3C-SiC(111)", "coincidence interface of RuAl(110) with Ta-terminated WC-type TaN(0001)", "coincidence interface of RuAl(110) with Ti(0001)", "coincidence interface of RuAl(110) with Ti-terminated TiN(111)"], "about": "r²SCAN forms and saddles in the DFT code, from a learned potential's search, with the other methods as single points on those structures, scaled to their own lattices. They're at 0 K, with one defect in a small periodic cell. Each migration barrier counts from the lowest state in its own cell, so an interface that binds the mover can have a higher one than the crystal and still carry more. A migration barrier leaves out the cost of forming the defect. Antisites weren't sought beside a guest, while one of the host's own defects stands for any small group that was found with that atom less or more. Guests weren't tried inside the liner or cap. This sort missed its lab check, of activation energies along wires' interfaces. Differences between liners or caps were off by 0.39 eV, or 128% of their measured size. Real liners and caps are often amorphous, and ours are crystals."}, {"for": ["coincidence interface of RuAl(110) with hcp Co(0001)"], "about": "Each migration barrier counts from the lowest state in its own cell, so an interface that binds the mover can have a higher one than the crystal and still carry more. A migration barrier leaves out the cost of forming the defect. Antisites weren't sought beside a guest, while one of the host's own defects stands for any small group that was found with that atom less or more. Guests weren't tried inside the liner or cap. This sort missed its lab check, of activation energies along wires' interfaces. Differences between liners or caps were off by 0.39 eV, or 128% of their measured size. Real liners and caps are often amorphous, and ours are crystals."}], "members": [{"member": "coincidence interface of RuAl(110) with N-terminated TiN(111)", "note": "For the Ru interstitial, at the interface: the host can rebuild around it into a structure that is 0.10 eV lower in r²SCAN, at the relaxations' settings. That was set aside, so its forms here are only metastable, and a route through rebuilt ones might have a lower top.", "r²SCAN": 1.5, "PBEsol": 1.34, "RPBE": 1.37}, {"member": "coincidence interface of RuAl(110) with O-terminated α-quartz SiO2(0001)", "note": "At the interface its lowest form is Ru on Al and what that has displaced, which in r²SCAN is 0.27 eV under the lowest listed one with no antisite. For the Ru interstitial, at the interface: its lowest form has an atom on another element's site, and might come apart. For the Ru interstitial, at the interface: its route along [001] passes a form with an atom on another element's site, and such routes weren't sought systematically. For the Ru interstitial, at the interface: in r²SCAN, the cell without the defect is magnetic, which may be an artefact. For the Ru interstitial, at the interface: the final single point at its lowest form is magnetic, which lowers it by 0.19 eV in r²SCAN, and it wasn't relaxed in that state. For the Ru interstitial, at the interface: the final single point at its highest point along [001] is magnetic, which lowers it by 0.10 eV in r²SCAN, and it wasn't relaxed in that state. The clean interface already has Ru on sites of the crystal's Al (2.4 to 2.6 Å from the plane). Sites here are named by their atoms in the clean cell. So a guest or vacancy in such an atom's place is really on the other sublattice, and its binding includes that antisite's removal, while the other element in its place restores the crystal's order.", "r²SCAN": 2.46, "PBEsol": 2.58, "RPBE": 2.05}, {"member": "coincidence interface of RuAl(110) with Si-terminated 3C-SiC(111)", "note": "For the Ru interstitial, at the interface: the host can rebuild around it into a structure that is 0.34 eV lower in r²SCAN, at the relaxations' settings. That was set aside, so its forms here are only metastable, and a route through rebuilt ones might have a lower top.", "r²SCAN": 1.58, "PBEsol": 1.77, "RPBE": 1.44}, {"member": "coincidence interface of RuAl(110) with Ta-terminated WC-type TaN(0001)", "r²SCAN": 1.21, "PBEsol": 1.22, "RPBE": 1.12}, {"member": "coincidence interface of RuAl(110) with Ti(0001)", "r²SCAN": 1.47, "PBEsol": 1.48, "RPBE": 1.3}, {"member": "coincidence interface of RuAl(110) with Ti-terminated TiN(111)", "r²SCAN": 1.1, "PBEsol": 1.07, "RPBE": 1.07}, {"member": "coincidence interface of RuAl(110) with hcp Co(0001)"}]}, {"quantity": "segregation energy of the lowest state, in eV (negative where it's bound)"}, {"quantity": "migration barrier in the easiest direction less the perfect crystal's, in eV", "methods_and_checks": [{"for": ["coincidence interface of RuAl(110) with N-terminated TiN(111)", "coincidence interface of RuAl(110) with O-terminated α-quartz SiO2(0001)", "coincidence interface of RuAl(110) with Si-terminated 3C-SiC(111)", "coincidence interface of RuAl(110) with Ta-terminated WC-type TaN(0001)", "coincidence interface of RuAl(110) with Ti(0001)", "coincidence interface of RuAl(110) with Ti-terminated TiN(111)"], "about": "r²SCAN forms and saddles in the DFT code, from a learned potential's search, with the other methods as single points on those structures, scaled to their own lattices. They're at 0 K, with one defect in a small periodic cell. Each migration barrier counts from the lowest state in its own cell, so an interface that binds the mover can have a higher one than the crystal and still carry more. A migration barrier leaves out the cost of forming the defect. Antisites weren't sought beside a guest, while one of the host's own defects stands for any small group that was found with that atom less or more. Guests weren't tried inside the liner or cap. This sort missed its lab check, of activation energies along wires' interfaces. Differences between liners or caps were off by 0.39 eV, or 128% of their measured size. Real liners and caps are often amorphous, and ours are crystals."}, {"for": ["coincidence interface of RuAl(110) with hcp Co(0001)"], "about": "Each migration barrier counts from the lowest state in its own cell, so an interface that binds the mover can have a higher one than the crystal and still carry more. A migration barrier leaves out the cost of forming the defect. Antisites weren't sought beside a guest, while one of the host's own defects stands for any small group that was found with that atom less or more. Guests weren't tried inside the liner or cap. This sort missed its lab check, of activation energies along wires' interfaces. Differences between liners or caps were off by 0.39 eV, or 128% of their measured size. Real liners and caps are often amorphous, and ours are crystals."}], "members": [{"member": "coincidence interface of RuAl(110) with N-terminated TiN(111)", "note": "For the Ru interstitial, at the interface: the host can rebuild around it into a structure that is 0.10 eV lower in r²SCAN, at the relaxations' settings. That was set aside, so its forms here are only metastable, and a route through rebuilt ones might have a lower top.", "r²SCAN": 1.42, "PBEsol": 1.27, "RPBE": 1.3}, {"member": "coincidence interface of RuAl(110) with O-terminated α-quartz SiO2(0001)", "note": "At the interface its lowest form is Ru on Al and what that has displaced, which in r²SCAN is 0.27 eV under the lowest listed one with no antisite. For the Ru interstitial, at the interface: its lowest form has an atom on another element's site, and might come apart. For the Ru interstitial, at the interface: its route along [001] passes a form with an atom on another element's site, and such routes weren't sought systematically. For the Ru interstitial, at the interface: in r²SCAN, the cell without the defect is magnetic, which may be an artefact. For the Ru interstitial, at the interface: the final single point at its lowest form is magnetic, which lowers it by 0.19 eV in r²SCAN, and it wasn't relaxed in that state. For the Ru interstitial, at the interface: the final single point at its highest point along [001] is magnetic, which lowers it by 0.10 eV in r²SCAN, and it wasn't relaxed in that state. The clean interface already has Ru on sites of the crystal's Al (2.4 to 2.6 Å from the plane). Sites here are named by their atoms in the clean cell. So a guest or vacancy in such an atom's place is really on the other sublattice, and its binding includes that antisite's removal, while the other element in its place restores the crystal's order.", "r²SCAN": 2.39, "PBEsol": 2.51, "RPBE": 1.99}, {"member": "coincidence interface of RuAl(110) with Si-terminated 3C-SiC(111)", "note": "For the Ru interstitial, at the interface: the host can rebuild around it into a structure that is 0.34 eV lower in r²SCAN, at the relaxations' settings. That was set aside, so its forms here are only metastable, and a route through rebuilt ones might have a lower top.", "r²SCAN": 1.5, "PBEsol": 1.69, "RPBE": 1.37}, {"member": "coincidence interface of RuAl(110) with Ta-terminated WC-type TaN(0001)", "r²SCAN": 1.14, "PBEsol": 1.15, "RPBE": 1.06}, {"member": "coincidence interface of RuAl(110) with Ti(0001)", "r²SCAN": 1.4, "PBEsol": 1.41, "RPBE": 1.24}, {"member": "coincidence interface of RuAl(110) with Ti-terminated TiN(111)", "r²SCAN": 1.02, "PBEsol": 1.0, "RPBE": 1.01}, {"member": "coincidence interface of RuAl(110) with hcp Co(0001)"}]}, {"quantity": "activation energy of that mover's dilute flux in the easiest direction less the perfect crystal's, in eV (with the segregation energy counted)"}]}